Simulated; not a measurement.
{"formula": "Cs2Pt(CN)4", "space_group": "Imma", "property": "orbital make-up of the electronic states", "method": {"name": "r²SCAN, with Löwdin's projections of the states", "program": "our DFT code", "known_error": "In our tests on 61 crystals, our DFT code and VASP agreed within 0.05 eV on a centre and 1 point on a share nine times in ten, but another choice of orbitals often changes a share by 10 to 60% of itself, and typically moves a centre by 0.1 eV, or by 0.3 for an early metal's d and 0.7 for a metal's p."}, "notes": ["Our DFT code projects the states on free atoms' orbitals, made orthogonal by Löwdin's method, and our own script averages over energy, so counts and shares are approximate.", "A shell's centre is the mean energy of the middle 80% of its filled states, over all its element's atoms, and its marks are the means around their 10% and 90% points. Its count includes its share of the bonds, so a formally empty shell has one too.", "What a shell has below the lowest energy that is counted, as in the 2s bands of N, O and F, is left out, so its count can be short.", "Energies are from the valence-band top, and states are counted down to −12 eV, or −17 for Cs 5p. A shell may have gaps between its marks, so its centre is a mean and needn't be a level. Weight in a distant band can pull a mark far out, and the centre too.", "The shares of the highest filled and the lowest empty state are means over any states that are degenerate with them. Those within 0.3 eV can differ, since a flatter band nearby can outweigh that state.", "The rest of the states lies in shells that aren't named, such as most elements' outer s, or in no orbital, as between the atoms. Most metals' empty p shells aren't projected on, so their neighbours' counts and shares take in part of that weight.", "The empty d shell of Cs isn't projected on, so the other atoms' shares take in part of that weight.", "These states are calculated without spin–orbit coupling, which would split Cs 5p and Pt 5d.", "The remaining notes are on the crystal's structure and ground state.", "The gap in r²SCAN is typically 20 to 30% too narrow, by our tests.", "With spin–orbit coupling a gap in r²SCAN is usually too narrow, so it needn't be nearer the real one than the gap without."], "structure": {"cell": {"a": 7.956, "b": 11.516, "c": 11.478}, "sites": [["Cs", "4a", 0, 0, 0], ["Cs", "4e", 0, 0.25, 0.7161], ["Pt", "4c", 0.25, 0.25, 0.25], ["C", "8g", 0.25, 0.0779, 0.25], ["C", "8i", 0.2336, 0.25, 0.078], ["N", "8g", 0.25, 0.5232, 0.25], ["N", "8i", 0.2162, 0.25, 0.9773]], "relaxed_in": "r²SCAN", "starting_structure": "a guess, made by putting other elements into another crystal's structure, and relaxing or resizing it with learned potentials"}, "values": {"filled_shells": {"Cs 5p": {"electrons_per_atom": 6.0, "centre_eV": -6.58, "lower_mark_eV": -6.9, "upper_mark_eV": -5.6}, "Pt 5d": {"electrons_per_atom": 8.6, "centre_eV": -2.29, "lower_mark_eV": -7.0, "upper_mark_eV": -0.6}, "C 2p": {"electrons_per_atom": 2.6, "centre_eV": -3.35, "lower_mark_eV": -7.1, "upper_mark_eV": -1.8}, "N 2p": {"electrons_per_atom": 3.7, "centre_eV": -2.54, "lower_mark_eV": -4.4, "upper_mark_eV": -1.0}}, "shares_within_0.3_eV_of_the_valence_band_top_percent": {"Pt 5d": 77, "C 2p": 3, "N 2p": 2, "the rest": 18}, "shares_within_0.3_eV_of_the_conduction_band_bottom_percent": {"N 2p": 37, "C 2p": 35, "the rest": 28}, "shares_of_the_highest_filled_state_percent": {"Pt 5d": 78, "C 2p": 3, "N 2p": 1, "the rest": 18}, "shares_of_the_lowest_empty_state_percent": {"N 2p": 38, "C 2p": 35, "the rest": 28}}, "ground_state": {"method": "r²SCAN", "program": "our DFT code", "energy_above_hull_meV_per_atom": 0, "magnetic_order": "none"}, "notes_on_the_results": {"notes": ["The highest energy at which Cs 5p holds most of the states is −5.93 eV, and the next band begins 0.50 eV above that."]}, "run_times": {"this_property": ["Our DFT code, r²SCAN single point with density of states (22 atoms, 4×4×4 k-mesh, 9×9×9 k-mesh for the density of states): 48 s on 16 vCPUs (Intel Xeon)."]}}